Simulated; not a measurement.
{"material": "amorphous Al₄₈Ta₂₈Si₂₄ oxide", "family": "silicate, aluminate and oxynitride glasses", "design": {"Al": 48, "Mg": 0, "Sr": 0, "La": 0, "Y": 0, "Sc": 0, "Ta": 28, "Ti": 0, "nitrogen": 0}, "nominal_atomic_percent": {"Al": 16.55, "Ta": 9.65, "Si": 8.28, "O": 65.52}, "method": "One small cell of this glass, which a learned potential quenched from the melt. r²SCAN in the DFT code relaxed the atoms without spin, in a cell whose volume the potential had set, and HSE06 was run on the result. A gap lies between a cell's highest filled and lowest empty levels at Γ, so tail and defect states count. The formation energy is from the elements' crystals and O₂ and N₂ molecules, with no correction. The quench is many orders of magnitude faster than any real melt's, and the glass has no hydrogen or pores, so a deposited film may be denser or lighter. This composition may crystallise or unmix when it is really melted.", "check_against_measurements": "None of these values has been checked against measurements.", "atoms_in_the_cell": {"Al": 13, "O": 51, "Si": 7, "Ta": 7}, "shows_crystalline_order": false, "formation_energy_ev_per_atom": -3.009, "r2scan_gap_ev": 3.629, "hse06_gap_ev": 4.808, "relaxation": {"converged": true, "steps": 6, "energy_change_ev": -0.145, "largest_force_left_ev_per_angstrom": 0.051}, "structure_from_the_learned_potential": {"cubic_cell_side_angstrom": 10.316, "positions_angstrom": {"Al": [[5.953, 4.952, 10.22], [10.174, 7.482, 9.854], [4.285, 3.338, 6.413], [7.052, 4.732, 2.765], [9.257, 6.982, 2.664], [7.083, 9.934, 0.46], [2.787, 1.006, 7.071], [9.71, 9.538, 1.973], [5.375, 2.316, 1.244], [3.451, 3.046, 9.319], [4.184, 0.987, 4.058], [3.428, 8.764, 2.088], [2.522, 3.765, 4.415]], "O": [[3.952, 2.235, 7.771], [8.677, 9.715, 6.898], [1.258, 8.331, 9.457], [8.278, 9.803, 9.505], [8.761, 0.402, 4.494], [4.954, 8.089, 2.562], [1.454, 2.099, 6.755], [5.626, 6.53, 6.271], [10.136, 3.296, 1.263], [8.989, 7.512, 8.334], [2.304, 4.201, 8.689], [1.639, 2.785, 2.987], [3.074, 10.202, 3.122], [10.165, 5.762, 10.023], [2.359, 7.401, 1.937], [7.539, 7.402, 2.928], [7.95, 5.446, 6.837], [3.439, 10.297, 5.639], [6.513, 8.558, 7.914], [8.147, 0.128, 1.9], [6.099, 5.76, 1.541], [5.862, 3.913, 6.597], [8.841, 2.829, 3.685], [5.383, 5.954, 8.946], [3.453, 7.957, 6.785], [8.75, 5.18, 2.47], [0.504, 6.055, 3.181], [4.099, 1.939, 2.382], [9.868, 8.592, 3.474], [0.72, 3.997, 4.932], [2.935, 9.785, 0.681], [3.777, 2.511, 4.905], [9.176, 7.431, 5.7], [5.986, 0.909, 0.512], [2.45, 7.715, 4.437], [9.989, 3.378, 8.421], [7.58, 4.323, 10.027], [9.586, 7.982, 1.115], [6.61, 8.263, 0.603], [2.584, 10.275, 8.382], [2.525, 2.094, 0.128], [6.688, 3.013, 2.28], [2.894, 4.411, 6.147], [6.763, 4.989, 4.421], [3.93, 8.178, 9.305], [5.984, 0.886, 4.073], [2.907, 5.207, 3.493], [0.589, 0.439, 1.814], [4.856, 3.548, 0.027], [0.26, 5.687, 7.116], [1.127, 9.305, 5.921]], "Si": [[2.678, 8.781, 5.65], [6.275, 7.444, 1.936], [2.63, 9.144, 9.49], [9.186, 6.444, 6.973], [6.549, 5.219, 5.981], [8.061, 8.971, 8.17], [2.107, 6.573, 3.281]], "Ta": [[10.251, 3.952, 3.166], [9.668, 9.242, 5.318], [1.213, 3.948, 7.187], [4.989, 7.423, 7.877], [7.608, 1.367, 3.326], [2.278, 1.274, 1.754], [9.427, 4.101, 10.03]]}}, "structure_relaxed_by_dft": {"cubic_cell_side_angstrom": 10.316, "positions_angstrom": {"Al": [[5.971, 4.948, 10.194], [10.189, 7.477, 9.868], [4.299, 3.33, 6.402], [7.044, 4.73, 2.763], [9.234, 6.964, 2.668], [7.073, 9.923, 0.462], [2.792, 1.0, 7.055], [9.729, 9.521, 1.971], [5.385, 2.31, 1.247], [3.486, 3.003, 9.296], [4.188, 0.99, 4.022], [3.413, 8.783, 2.071], [2.51, 3.762, 4.425]], "O": [[3.972, 2.211, 7.742], [8.674, 9.701, 6.9], [1.25, 8.348, 9.458], [8.279, 9.834, 9.506], [8.768, 0.438, 4.504], [4.939, 8.102, 2.529], [1.458, 2.105, 6.745], [5.604, 6.54, 6.284], [10.194, 3.297, 1.265], [8.99, 7.527, 8.337], [2.335, 4.161, 8.655], [1.642, 2.765, 3.008], [3.052, 10.217, 3.11], [10.183, 5.758, 10.037], [2.326, 7.432, 1.958], [7.521, 7.381, 2.933], [7.939, 5.481, 6.814], [3.448, 10.281, 5.63], [6.507, 8.577, 7.941], [8.149, 0.113, 1.915], [6.097, 5.749, 1.529], [5.861, 3.931, 6.615], [8.84, 2.856, 3.705], [5.361, 5.956, 8.941], [3.425, 7.959, 6.815], [8.746, 5.162, 2.448], [0.478, 6.067, 3.188], [4.091, 1.934, 2.362], [9.832, 8.605, 3.498], [0.71, 4.003, 4.921], [2.939, 9.819, 0.673], [3.787, 2.5, 4.896], [9.233, 7.436, 5.693], [5.971, 0.884, 0.546], [2.42, 7.711, 4.464], [10.036, 3.362, 8.471], [7.597, 4.305, 10.018], [9.576, 7.969, 1.124], [6.632, 8.249, 0.588], [2.566, 10.292, 8.378], [2.536, 2.104, 0.13], [6.703, 2.993, 2.293], [2.889, 4.389, 6.153], [6.741, 4.996, 4.415], [3.933, 8.201, 9.317], [6.002, 0.863, 4.005], [2.878, 5.206, 3.495], [0.593, 0.416, 1.769], [4.884, 3.528, 0.006], [0.252, 5.672, 7.158], [1.122, 9.349, 5.932]], "Si": [[2.674, 8.769, 5.661], [6.266, 7.439, 1.926], [2.63, 9.164, 9.489], [9.196, 6.449, 6.977], [6.529, 5.243, 5.977], [8.055, 8.978, 8.192], [2.088, 6.582, 3.292]], "Ta": [[10.245, 3.953, 3.163], [9.671, 9.251, 5.337], [1.217, 3.927, 7.191], [4.983, 7.439, 7.888], [7.629, 1.361, 3.313], [2.261, 1.294, 1.752], [9.445, 4.1, 10.051]]}}, "run_times": ["a learned potential's quench at 7 K/ps in LAMMPS, 4 melts to a run, 4 runs (397 to 403 atoms): 3,357 to 3,594 s each on 4 vCPUs (AMD EPYC).", "a learned potential's quench of 6 small cells in LAMMPS (78 atoms): 270 s on 4 vCPUs (AMD EPYC).", "r²SCAN relaxation, 6 runs (78 to 84 atoms): 20 to 110 s each on 16 vCPUs (AMD EPYC).", "r²SCAN single point, 6 runs (78 to 84 atoms): 7 to 10 s each on 16 vCPUs (AMD EPYC).", "HSE06 single point, 6 runs (78 to 84 atoms): 13 to 26 s each on 16 vCPUs (AMD EPYC)."]}